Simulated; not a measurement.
{"material": "amorphous Ge₁₃Ga₈Te₄₁.₁Se₃₇.₉", "family": "chalcogenide glasses", "design": {"Ge": 13, "As": 0, "Sb": 0, "Si": 0, "Ga": 8, "chalcogens": {"Te": 52, "Se": 48}}, "nominal_atomic_percent": {"Ge": 13, "Ga": 8, "Te": 41.08, "Se": 37.92}, "method": "One small cell of this glass, which a learned potential quenched from the melt. r²SCAN-D3 in the DFT code relaxed the atoms without spin, in a cell whose volume the potential had set, and HSE06 was run on the result. A gap lies between a cell's highest filled and lowest empty levels at Γ. The gap without tail states leaves about four orbitals per hundred atoms out of each band. The formation energy is from the elements' crystals, with no correction. The quench is many orders of magnitude faster than any real melt's, and the glass has no hydrogen or pores, so a deposited film may be denser or lighter. This composition may crystallise or unmix when it is really melted. In tests r²SCAN-D3 lowered the potential's resting cells by 20 to 75 meV/atom, so the potential's structures are approximate.", "check_against_measurements": "None of these values has been checked against measurements.", "atoms_in_the_cell": {"Ga": 6, "Ge": 10, "Se": 29, "Te": 32}, "shows_crystalline_order": false, "formation_energy_ev_per_atom": -0.127, "r2scan_gap_ev": 0.082, "r2scan_gap_without_tail_states_ev": 1.174, "hse06_gap_ev": 0.204, "hse06_gap_without_tail_states_ev": 1.549, "relaxation": {"converged": true, "steps": 47, "energy_change_ev": -3.358, "largest_force_left_ev_per_angstrom": 0.04}, "structure_from_the_learned_potential": {"cubic_cell_side_angstrom": 13.67, "positions_angstrom": {"Ga": [[12.05, 13.276, 6.352], [3.31, 2.622, 8.105], [12.213, 1.621, 3.015], [5.39, 6.331, 10.807], [9.626, 3.655, 2.008], [12.051, 11.511, 2.762]], "Ge": [[6.709, 11.21, 6.918], [9.336, 10.256, 0.602], [1.814, 3.642, 2.654], [7.382, 4.392, 13.166], [0.393, 5.012, 7.156], [2.327, 5.011, 9.729], [5.356, 9.916, 9.986], [7.349, 5.606, 7.764], [0.906, 0.185, 8.749], [9.36, 7.118, 0.962]], "Se": [[9.31, 6.272, 8.949], [9.897, 1.778, 3.457], [6.026, 4.514, 9.345], [9.797, 11.999, 2.131], [6.883, 8.199, 10.466], [5.934, 2.993, 5.433], [12.668, 1.172, 0.695], [0.687, 7.468, 6.834], [9.164, 5.861, 12.613], [11.089, 8.668, 0.36], [13.658, 5.003, 9.608], [13.436, 1.212, 10.606], [5.296, 5.413, 13.033], [7.277, 3.415, 1.598], [7.981, 2.616, 11.646], [2.29, 1.326, 2.974], [3.118, 2.948, 10.495], [10.004, 5.883, 2.861], [3.029, 4.997, 7.393], [3.056, 7.024, 10.682], [13.458, 12.032, 7.835], [7.633, 8.721, 1.299], [13.162, 13.308, 4.162], [10.192, 11.784, 6.511], [7.946, 9.186, 6.593], [8.609, 11.321, 12.238], [3.078, 13.075, 9.438], [1.407, 1.659, 6.99], [6.62, 11.804, 9.22]], "Te": [[3.763, 4.961, 3.765], [3.442, 9.367, 8.309], [4.272, 10.441, 12.33], [1.03, 10.082, 4.857], [7.134, 12.989, 13.625], [0.79, 8.857, 0.604], [3.322, 8.487, 1.62], [4.282, 11.007, 5.959], [12.38, 8.384, 8.333], [8.241, 4.027, 5.879], [11.304, 3.193, 13.504], [9.757, 2.072, 8.797], [5.483, 1.404, 7.364], [5.122, 11.353, 3.192], [5.998, 1.069, 11.787], [10.209, 9.686, 10.106], [12.23, 10.944, 11.45], [2.434, 7.459, 4.058], [13.057, 5.523, 0.121], [13.23, 3.903, 3.873], [12.192, 9.328, 4.185], [0.279, 11.586, 0.889], [11.08, 0.247, 10.453], [8.142, 13.051, 5.713], [6.033, 0.252, 3.2], [11.6, 2.143, 6.804], [4.172, 1.211, 1.279], [2.541, 12.52, 11.864], [0.474, 9.192, 10.506], [6.086, 7.458, 6.427], [1.776, 4.234, 0.099], [10.709, 6.345, 6.837]]}}, "structure_relaxed_by_dft": {"cubic_cell_side_angstrom": 13.67, "positions_angstrom": {"Ga": [[11.844, 13.221, 6.363], [3.598, 2.441, 7.721], [11.917, 1.568, 2.989], [5.039, 6.351, 10.917], [9.331, 3.501, 2.057], [12.086, 11.357, 3.11]], "Ge": [[6.415, 11.183, 6.712], [9.434, 10.088, 0.745], [1.464, 3.438, 2.263], [6.997, 4.224, 13.107], [1.051, 5.326, 6.232], [2.324, 4.831, 9.184], [5.13, 10.222, 10.226], [7.262, 6.279, 8.032], [0.959, 0.13, 8.425], [9.191, 6.956, 0.949]], "Se": [[8.693, 7.802, 9.173], [9.668, 1.79, 3.627], [6.122, 4.827, 9.445], [9.734, 11.483, 2.635], [6.32, 8.396, 11.099], [6.734, 3.417, 5.7], [12.308, 1.111, 0.643], [1.291, 7.794, 6.768], [8.887, 5.656, 12.632], [11.021, 8.386, 0.309], [0.076, 4.835, 8.517], [0.063, 1.328, 10.333], [4.917, 5.279, 13.056], [6.987, 3.353, 1.594], [7.496, 2.603, 11.408], [1.926, 1.084, 2.344], [3.082, 2.784, 10.105], [9.696, 5.742, 2.863], [3.469, 4.842, 7.056], [2.771, 6.865, 10.286], [13.422, 11.95, 7.699], [7.551, 8.681, 1.179], [12.986, 13.379, 4.173], [10.022, 11.66, 6.333], [7.362, 9.225, 5.735], [9.251, 11.566, 12.564], [3.012, 12.748, 9.436], [1.848, 1.306, 6.586], [6.678, 11.607, 9.055]], "Te": [[3.768, 4.169, 3.254], [2.871, 10.188, 8.85], [4.577, 11.202, 12.63], [1.134, 8.885, 4.496], [8.196, 13.329, 0.484], [0.677, 8.439, 1.174], [3.445, 8.118, 0.992], [3.981, 11.441, 5.771], [12.649, 7.716, 9.647], [8.822, 4.697, 6.651], [10.698, 2.837, 13.428], [10.003, 2.226, 8.941], [6.102, 1.667, 7.42], [4.85, 11.536, 3.164], [6.409, 0.452, 12.218], [11.105, 10.0, 9.973], [12.752, 11.083, 11.917], [3.892, 6.911, 3.422], [12.433, 5.112, 13.277], [13.015, 3.894, 3.604], [12.118, 9.444, 4.848], [0.518, 11.168, 1.539], [11.397, 0.351, 10.487], [7.941, 13.156, 5.879], [5.811, 0.427, 2.96], [11.786, 2.079, 6.894], [4.005, 1.157, 0.81], [2.726, 13.224, 12.203], [0.875, 9.077, 11.742], [5.547, 7.673, 6.619], [1.293, 4.192, 13.405], [10.67, 7.32, 7.58]]}}, "run_times": ["a learned potential's quench at 0.5 K/ps in LAMMPS, 4 melts to a run, 4 runs (399 to 401 atoms): 4,072 to 4,261 s each on 4 vCPUs (Intel Xeon).", "a learned potential's quench of 6 small cells in LAMMPS (78 atoms): 204 s on 4 vCPUs (AMD EPYC).", "r²SCAN-D3 relaxation, 6 runs (77 to 81 atoms): 191 to 963 s each on 16 vCPUs (AMD EPYC, Intel Xeon).", "r²SCAN-D3 single point, 6 runs (77 to 81 atoms): 12 to 38 s each on 16 vCPUs (AMD EPYC, Intel Xeon).", "HSE06 single point, 6 runs (77 to 81 atoms): 38 to 59 s each on 16 vCPUs (AMD EPYC, Intel Xeon)."]}